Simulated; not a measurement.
{"material": "C2/m Al₂O₃(100) on Pmmm KAuO₂(010)", "family": "junctions of semiconductors and insulators", "design": {"substrate": "KAuO2", "film": "Al2O3 C2/m", "fit": 1}, "method": "One abrupt interface between two stoichiometric slabs in vacuum, at 0 K, with the film strained to the substrate. Indices are on the axes of each space group's standard setting. Each crystal was relaxed beforehand in r²SCAN+rVV10 in VASP. The learned potential PET-MAD ranked its faces and endings, and with D3 chose the arrangement, and but for magnetic metals and some other magnets set the film's thinning and inner displacements and each slab's far face, which DFT holds as they are. r²SCAN+rVV10 in our DFT code (PAW, 480 eV, dipole correction) relaxed up to 6 Å on each side of the interface, and the same atoms of each slab alone, for up to three pairs of endings. The values are those of the pair with the highest work of separation less the cost of its two cuts, which is the potential's less what the bare slabs gain in DFT. Band edges are those of the unstrained bulk crystals in HSE06, plus any spin–orbit shift from r²SCAN in VASP, lined up by the atoms' potentials in each slab's middle, and followed to the interface along any field there.", "check_against_measurements": {"summary": "The valence offsets were compared with published measurements on 103 pairs, whatever face was measured, and the conduction offsets on 40, many of them derived from measured gaps. They were 0.91 and 0.93 eV off (root mean square). Half of the valence offsets were within 0.38 eV, but 19 missed by over 1 eV, and the worst by 3.9 eV. Sorted afterwards, those with a face that is said to be made neutral by a partly filled plane, or with a warning of a field, did no better than predicting no change, and those with a gap of over 6 eV were about 1.2 eV off. The work and the dipole are unchecked. About a fifth of the library was added after this comparison: most of its magnets, ordered alloys and semimetals, every crystal of over 24 atoms, and those with Pr, Nd or a noble gas.", "properties": {"valence offset": {"bar": "missed, with a mean error in a change of 0.92 eV, against a bar of 0.35 and 1.76 for predicting no change", "least_change_taken_as_resolved": "0.95 eV"}, "conduction offset": {"bar": "missed, with a mean error in a change of 0.70 eV, against a bar of 0.35 and 1.42 for predicting no change", "least_change_taken_as_resolved": "0.95 eV"}}}, "known_limit": "Our DFT code often warns that a k-mesh, which is shifted off Γ, lacks the crystal's symmetry. For 107 bulk crystals with that warning, the HSE06 gaps were within 0.1 eV of VASP's. Its effect on the slabs is untested.", "warnings": ["Nothing tests how far the two crystals would react in time, or whether this interface could be grown. Other faces, endings or oxygen contents can give very different values."], "caution": "Some of these results are doubtful; see the notes after them.", "substrate": {"formula": "KAuO2", "space_group": "Pmmm", "lattice_lengths_A": [3.025, 3.519, 5.806], "face": "(010)", "cells_in_the_ending": 2, "outer_planes_before_relaxing": "K, Au₂O₄ at 1.8 Å", "on_the_relaxed_bare_face": "each element's outermost atom lies at a depth of 0.0 Å for K, 1.5 Å for Au and 1.5 Å for O", "hse06_gap_eV": 2.9, "r2scan_rvv10_gap_without_spin_orbit_coupling_eV": 1.52, "spin_orbit_coupling_included": true, "bare_ionisation_energy_eV": 3.89, "bare_electron_affinity_eV": 0.99}, "film": {"formula": "Al2O3", "space_group": "C2/m", "lattice_lengths_A": [11.754, 2.903, 5.61], "face": "(100)", "cells_in_the_ending": 1, "outer_planes_before_relaxing": "AlO₂, Al at 0.9 Å, O₂ at 2.0 Å", "on_the_relaxed_bare_face": "each element's outermost atom lies at a depth of 0.0 Å for O and 0.2 Å for Al", "note": "The lattice lengths are the unstrained crystal's, and the bare levels the strained film's.", "hse06_gap_eV": 6.64, "r2scan_rvv10_gap_without_spin_orbit_coupling_eV": 5.57, "spin_orbit_coupling_included": false, "bare_ionisation_energy_eV": 7.83, "bare_electron_affinity_eV": 1.2}, "fit": "2 cells of Al₂O₃(100) on 2 of KAuO₂(010), with [001] along [001], in 35.1 Å² and 136 atoms; the film is strained by +4.2% and +3.5% in the plane and −3.8% along its normal", "values": {"valence_offset_eV": -3.34, "conduction_offset_eV": 0.4, "work_of_separation_J_per_m2": 0.29, "shortest_distance_across_A": 2.95, "interface_dipole_eV": 0.61, "alignment": "straddling (type I), with the lower conduction edge in KAuO₂ and the higher valence edge in KAuO₂"}, "standard_errors": {}, "definitions": {"valence_offset_eV": "The film's valence edge less the substrate's.", "conduction_offset_eV": "The film's conduction edge less the substrate's.", "work_of_separation_J_per_m2": "The energy to part the interface into two relaxed slabs, with the film still strained.", "shortest_distance_across_A": "The shortest distance between an atom of the substrate and one of the film.", "interface_dipole_eV": "How far joining raises the film's levels against the substrate's, from where a common vacuum level puts them."}, "search": ["the learned potential PET-MAD, with D3's dispersion, relaxed 32 placings, and has a work of separation of 0.41 J/m² for this one", "KAuO₂(010) is made neutral by a partly filled outer plane, and ends, before relaxing and in 2 cells of its face, in K, Au₂O₄ at 1.8 Å", "Al₂O₃ ends, before relaxing and in one cell of its face, in AlO₂, Al at 0.9 Å, O₂ at 2.0 Å"], "other_endings": [], "bonding": "shortest distance across 2.95 Å (O–K, the film's atom first); contacts within 1.17 times their covalent radii and 0.7 Å of both atoms' shortest: O–K 5.7 per nm² at 2.95–2.98 Å, Al–K 2.8 per nm² at 3.27 Å", "structure": {"cell_A": [[0.0, 5.806, 0.0], [-6.05, 0.0, 0.0], [0.0, 0.0, 60.48]], "symbols": "K Au O O Au O O K K Au O O Au O O K K Au O O Au O O K K Au O O Au O O K K Au O O Au O O K K Au O O Au O O K K Au O O Au O O K O O Al Al O O Al Al O O O O Al Al O O Al Al O O O O Al Al O O Al Al O O O O Al Al O O Al Al O O O O Al Al O O Al Al O O O O Al Al O O Al Al O O O O Al Al O O Al Al O O O O Al Al O O Al Al O O", "substrate_atoms": 56, "positions_from_the_learned_potential_A": [[-6.04, 5.8, 6.84], [-6.05, 2.9, 8.4], [-1.5, 1.58, 8.36], [-1.51, 4.22, 8.36], [-3.02, 2.9, 8.34], [-4.54, 1.58, 8.35], [-4.54, 4.23, 8.36], [-6.05, 0.0, 10.19], [-3.02, 0.0, 10.01], [-6.05, 2.9, 11.89], [-1.51, 1.58, 11.89], [-1.51, 4.23, 11.89], [-3.02, 2.9, 11.89], [-4.54, 1.58, 11.89], [-4.54, 4.23, 11.89], [0.0, 0.0, 13.64], [-3.02, 0.0, 13.64], [0.0, 2.9, 15.4], [-1.51, 1.57, 15.4], [-1.51, 4.24, 15.4], [-3.02, 2.9, 15.4], [-4.54, 1.57, 15.4], [-4.54, 4.24, 15.4], [0.0, 0.0, 17.16], [-3.02, 0.0, 17.16], [0.0, 2.9, 18.92], [-1.51, 1.57, 18.92], [-1.51, 4.24, 18.92], [-3.02, 2.9, 18.92], [-4.54, 1.57, 18.92], [-4.54, 4.24, 18.92], [0.0, 0.0, 20.68], [-3.02, 0.0, 20.68], [0.0, 2.9, 22.44], [-1.51, 1.57, 22.44], [-1.51, 4.24, 22.44], [-3.02, 2.9, 22.44], [-4.54, 1.57, 22.44], [-4.54, 4.24, 22.44], [0.0, 0.0, 24.2], [-3.02, 0.0, 24.2], [-6.04, 2.9, 25.94], [-1.51, 1.58, 25.93], [-1.51, 4.23, 25.93], [-3.02, 2.9, 25.94], [-4.53, 1.58, 25.94], [-4.53, 4.23, 25.94], [-6.02, 0.0, 27.89], [-3.01, 5.81, 27.65], [-6.02, 2.91, 29.47], [-1.49, 1.59, 29.46], [-1.49, 4.22, 29.46], [-3.0, 2.91, 29.41], [-4.5, 1.59, 29.46], [-4.5, 4.22, 29.46], [-2.99, 0.01, 31.0], [-4.5, 2.54, 53.64], [-4.5, 0.06, 53.63], [-2.98, 1.31, 53.4], [-4.5, 4.2, 52.9], [-2.98, 4.19, 51.94], [-2.98, 1.33, 51.59], [-4.49, 1.29, 50.69], [-2.98, 4.3, 50.08], [-4.5, 5.47, 49.99], [-4.5, 2.91, 49.9], [-2.98, 4.13, 48.18], [-6.01, 1.55, 48.07], [-4.5, 2.74, 48.03], [-2.98, 5.74, 47.33], [-4.5, 5.68, 46.41], [-4.49, 2.85, 46.19], [-2.98, 2.8, 45.27], [-4.5, 5.8, 44.57], [-2.98, 1.18, 44.53], [-6.01, 4.4, 44.42], [-4.5, 5.61, 42.7], [-4.5, 3.03, 42.58], [-2.98, 4.21, 42.54], [-4.5, 1.41, 41.85], [-2.98, 1.35, 40.92], [-2.98, 4.33, 40.71], [-4.49, 4.27, 39.78], [-2.98, 1.47, 39.09], [-4.5, 2.65, 39.04], [-4.49, 0.07, 38.93], [-2.98, 1.29, 37.2], [-6.01, 4.53, 37.11], [-4.5, 5.71, 37.05], [-2.98, 2.91, 36.42], [-4.49, 2.87, 35.5], [-4.51, 0.02, 35.17], [-6.01, 5.8, 34.22], [-4.51, 2.89, 33.7], [-6.01, 4.14, 33.47], [-6.01, 1.65, 33.45], [-1.47, 2.54, 53.64], [-1.47, 0.06, 53.63], [-6.01, 1.31, 53.4], [-1.47, 4.2, 52.9], [-6.01, 4.19, 51.94], [-6.01, 1.33, 51.59], [-1.47, 1.29, 50.69], [-6.01, 4.3, 50.08], [-1.47, 5.47, 49.99], [-1.47, 2.91, 49.9], [-6.01, 4.13, 48.18], [-2.98, 1.55, 48.07], [-1.47, 2.74, 48.03], [-6.01, 5.74, 47.33], [-1.47, 5.68, 46.41], [-1.47, 2.85, 46.19], [-6.01, 2.8, 45.27], [-1.47, 5.8, 44.57], [-6.01, 1.18, 44.53], [-2.98, 4.4, 44.42], [-1.47, 5.61, 42.7], [-1.47, 3.03, 42.58], [-6.01, 4.21, 42.54], [-1.47, 1.41, 41.85], [-6.01, 1.35, 40.92], [-6.01, 4.33, 40.71], [-1.47, 4.27, 39.78], [-6.01, 1.47, 39.09], [-1.47, 2.65, 39.04], [-1.47, 0.07, 38.93], [-6.01, 1.29, 37.21], [-2.98, 4.54, 37.1], [-1.47, 5.71, 37.05], [-6.01, 2.91, 36.42], [-1.47, 2.87, 35.5], [-1.46, 0.02, 35.17], [-2.98, 5.8, 34.27], [-1.45, 2.89, 33.7], [-2.98, 4.16, 33.45], [-2.98, 1.63, 33.43]], "relaxed_positions_A": [[-6.04, 5.8, 6.84], [-6.05, 2.9, 8.4], [-1.5, 1.58, 8.36], [-1.51, 4.22, 8.36], [-3.02, 2.9, 8.34], [-4.54, 1.58, 8.35], [-4.54, 4.23, 8.36], [-6.05, 0.0, 10.19], [-3.02, 0.0, 10.01], [-6.05, 2.9, 11.89], [-1.51, 1.58, 11.89], [-1.51, 4.23, 11.89], [-3.02, 2.9, 11.89], [-4.54, 1.58, 11.89], [-4.54, 4.23, 11.89], [0.0, 0.0, 13.64], [-3.02, 0.0, 13.64], [0.0, 2.9, 15.4], [-1.51, 1.57, 15.4], [-1.51, 4.24, 15.4], [-3.02, 2.9, 15.4], [-4.54, 1.57, 15.4], [-4.54, 4.24, 15.4], [0.0, 0.0, 17.16], [-3.02, 0.0, 17.16], [0.0, 2.9, 18.92], [-1.51, 1.57, 18.92], [-1.51, 4.24, 18.92], [-3.02, 2.9, 18.92], [-4.54, 1.57, 18.92], [-4.54, 4.24, 18.92], [0.0, 0.0, 20.68], [-3.02, 0.0, 20.68], [0.0, 2.9, 22.44], [-1.51, 1.57, 22.44], [-1.51, 4.24, 22.44], [-3.02, 2.9, 22.44], [-4.54, 1.57, 22.44], [-4.54, 4.24, 22.44], [0.0, 0.0, 24.2], [-3.02, 0.0, 24.2], [-6.04, 2.9, 25.97], [-1.5, 1.57, 25.97], [-1.5, 4.23, 25.97], [-3.02, 2.9, 25.97], [-4.53, 1.57, 25.97], [-4.53, 4.23, 25.97], [-6.04, 0.0, 27.87], [-3.01, 5.81, 27.64], [-6.03, 2.9, 29.53], [-1.5, 1.59, 29.52], [-1.5, 4.22, 29.52], [-3.01, 2.9, 29.48], [-4.52, 1.59, 29.51], [-4.52, 4.22, 29.52], [-3.01, 0.0, 30.93], [-4.5, 2.54, 53.57], [-4.5, 0.07, 53.55], [-2.98, 1.31, 53.33], [-4.5, 4.2, 52.82], [-2.98, 4.19, 51.87], [-2.98, 1.33, 51.52], [-4.49, 1.29, 50.62], [-2.98, 4.3, 50.01], [-4.5, 5.47, 49.92], [-4.5, 2.92, 49.83], [-2.98, 4.14, 48.11], [-6.01, 1.55, 48.0], [-4.5, 2.74, 47.95], [-2.98, 5.74, 47.26], [-4.5, 5.68, 46.34], [-4.49, 2.86, 46.12], [-2.98, 2.8, 45.2], [-4.5, 5.8, 44.5], [-2.98, 1.18, 44.46], [-6.01, 4.41, 44.35], [-4.5, 5.61, 42.62], [-4.5, 3.03, 42.51], [-2.98, 4.22, 42.47], [-4.5, 1.41, 41.77], [-2.98, 1.35, 40.85], [-2.98, 4.33, 40.63], [-4.49, 4.28, 39.71], [-2.98, 1.47, 39.02], [-4.49, 2.66, 38.97], [-4.49, 0.08, 38.86], [-2.98, 1.29, 37.14], [-6.01, 4.53, 37.05], [-4.5, 5.71, 36.97], [-2.98, 2.91, 36.33], [-4.49, 2.87, 35.42], [-4.5, 0.01, 35.11], [-6.01, 5.8, 34.14], [-4.51, 2.89, 33.6], [-6.01, 4.14, 33.42], [-6.01, 1.65, 33.4], [-1.47, 2.54, 53.57], [-1.47, 0.07, 53.55], [-6.01, 1.31, 53.33], [-1.47, 4.2, 52.82], [-6.01, 4.19, 51.87], [-6.01, 1.33, 51.52], [-1.47, 1.29, 50.62], [-6.01, 4.3, 50.01], [-1.47, 5.47, 49.92], [-1.47, 2.92, 49.83], [-6.01, 4.14, 48.11], [-2.98, 1.55, 48.0], [-1.47, 2.74, 47.95], [-6.01, 5.74, 47.26], [-1.47, 5.68, 46.34], [-1.47, 2.86, 46.12], [-6.01, 2.8, 45.2], [-1.47, 5.8, 44.5], [-6.01, 1.18, 44.46], [-2.98, 4.41, 44.35], [-1.47, 5.61, 42.62], [-1.47, 3.03, 42.51], [-6.01, 4.22, 42.47], [-1.47, 1.41, 41.77], [-6.01, 1.35, 40.85], [-6.01, 4.33, 40.63], [-1.47, 4.28, 39.71], [-6.01, 1.47, 39.02], [-1.47, 2.66, 38.97], [-1.47, 0.08, 38.86], [-6.01, 1.29, 37.14], [-2.98, 4.54, 37.04], [-1.46, 5.71, 36.97], [-6.01, 2.91, 36.33], [-1.47, 2.87, 35.42], [-1.46, 0.01, 35.11], [-2.98, 5.8, 34.2], [-1.46, 2.89, 33.6], [-2.98, 4.15, 33.41], [-2.98, 1.64, 33.39]], "largest_force_eV_per_A": 0.03}, "notes_on_the_results": {"warnings": ["KAuO₂'s bare levels, and so the dipole, are those of its partly filled plane, and may be far from a real surface's. So may the line-up, where the crystals hardly bond."]}, "run_times": ["structure search with the learned potential PET-MAD and D3 (136 atoms): 516 s on 16 vCPUs (AMD EPYC).", "r²SCAN+rVV10 potentials and edges of a bulk crystal in our DFT code, 2 runs (4 to 10 atoms): 5 s each on 16 vCPUs (AMD EPYC, Intel Xeon).", "HSE06 band edges of a bulk crystal in our DFT code, 2 runs (4 to 10 atoms): 8 to 27 s each on 16 vCPUs (Intel Xeon).", "r²SCAN+rVV10 relaxation of a slab in our DFT code, 3 runs (56 to 136 atoms): 55 to 1,128 s each on 16 vCPUs (AMD EPYC, Intel Xeon).", "r²SCAN+rVV10 single point of a slab in our DFT code, 3 runs (56 to 136 atoms): 24 to 123 s each on 16 vCPUs (AMD EPYC)."]}